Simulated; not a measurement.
{"formula": "Cs2NaLuBi2", "space_group": "Ibam", "property": "band gap", "method": {"name": "HSE06, without phonons or spin–orbit coupling, but for the values that name the coupling", "program": "dft", "known_error": "In our tests on 56 compounds of Tl, Pb or Bi, HSE06 without spin–orbit coupling missed the measured gap by 0.5 eV on average, and was usually too wide."}, "notes": ["HSE06's band edges were sought on its k-mesh, at points where the ground state's bands lie at or near their edges, and where its own levels pointed to a narrower gap. So a place that symmetry doesn't fix is usually taken from those bands, and is only rough.", "The change that spin–orbit coupling makes to the gap is from HSE06 made self-consistent with it.", "In our tests on 16 gaps under 4 eV, HSE06 with the coupling was 0.2 eV narrower than measured on average, and it can be 1 eV narrower in an ionic crystal.", "Coordinates of k are in the reciprocal axes of the conventional cell."], "structure": {"cell": {"a": 7.598, "b": 17.593, "c": 7.508}, "sites": [["Cs", "8j", 0.2181, 0.1788, 0], ["Na", "4a", 0, 0, 0.25], ["Lu", "4b", 0.5, 0, 0.25], ["Bi", "8j", 0.2239, 0.4047, 0]], "relaxed_in": "r²SCAN+rVV10", "starting_structure": "a guess, made by putting other elements into another crystal's structure, and relaxing or resizing it with learned potentials"}, "values": {"band_gap_eV": 1.3, "gap_type": "indirect", "valence_top_at": "near k = (0.5, 0, 0)", "conduction_bottom_at": "Γ", "least_direct_gap_eV": 1.74, "least_direct_gap_at": "Γ", "band_gap_with_spin_orbit_eV": 1.13, "least_direct_gap_with_spin_orbit_eV": 1.42}, "ground_state": {"method": "r²SCAN+rVV10", "program": "dft", "energy_above_hull_meV_per_atom": 0, "band_gap_eV": 1.22, "band_gap_with_spin_orbit_eV": 1.07, "magnetic_order": "none"}, "run_times": {"this_property": ["HSE06 single point with band energies (12 atoms, 32 k-points, bands at 5 k-points): 35 s on 32 vCPUs (Intel Xeon).", "HSE06 single point with band energies (12 atoms, 9 k-points, bands at 1 k-point): 9 s on 16 vCPUs (Intel Xeon).", "HSE06+SOC single point with band energies (12 atoms, 9 k-points, bands at 1 k-point): 35 s on 32 vCPUs (Intel Xeon).", "Together these used 40 vCPU-minutes."]}}